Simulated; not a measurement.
{"formula": "SbS2", "space_group": "P2_1", "property": "effective masses", "method": {"name": "r²SCAN+rVV10 without spin–orbit coupling or phonons, as the bare bands' conductivity masses, averaged over each edge's carriers at 300 K", "program": "The DFT code and BoltzTraP2 26.3.1", "known_error": "In our tests against HSE06 with spin–orbit coupling, r²SCAN's mean masses were 8% off for the electrons of 12 semiconductors and 13% off for the holes of nine, which were mostly too light."}, "notes": ["A carrier's mass is the harmonic mean over directions.", "The distance to the next band is the least at one k-point, among the states within 0.1 eV of the edge.", "Spin–orbit coupling on its heavy atoms can change the masses markedly.", "Coordinates of k are in the reciprocal axes of the conventional cell.", "The remaining notes are on the crystal's structure and ground state.", "The gap in r²SCAN+rVV10 is typically 20 to 30% too narrow, by our tests."], "structure": {"cell": {"a": 7.214, "b": 10.329, "c": 8.07, "beta": 106.3}, "sites": [["Sb", "2a", 0.0103, 0, 0.131], ["Sb", "2a", 0.087, 0.0069, 0.6484], ["Sb", "2a", 0.3257, 0.763, 0.4566], ["Sb", "2a", 0.3993, 0.7649, 0.9697], ["S", "2a", 0.0726, 0.7692, 0.628], ["S", "2a", 0.0757, 0.7683, 0.1576], ["S", "2a", 0.2363, 0.4683, 0.1707], ["S", "2a", 0.2517, 0.4816, 0.7022], ["S", "2a", 0.3271, 0.998, 0.9471], ["S", "2a", 0.3293, -0.0002, 0.4702], ["S", "2a", 0.346, 0.2834, 0.1983], ["S", "2a", 0.3624, 0.2969, 0.7269]], "relaxed_in": "r²SCAN+rVV10", "starting_structure": "a guess, made by putting other elements into another crystal's structure, and relaxing or resizing it with learned potentials"}, "values": {"electron_mass_mₑ": 0.45, "electron_masses_by_direction_mₑ": {"along b": 0.23, "at 7° from [10−1]": 0.62, "at 13° from [101]": 1.7}, "electron_density_of_states_mass_mₑ": 1.1, "effective_density_of_conduction_states_at_300_K_per_cm3": 2.7e+19, "conduction_bottom_at": "near k = (0.22, 0, 0.18)", "distance_to_the_next_conduction_band_eV": 0.06, "hole_mass_mₑ": 0.77, "hole_masses_by_direction_mₑ": {"along b": 0.39, "at 7° from c": 1.1, "at 7° from the normal to the bc plane": 2.3}, "hole_density_of_states_mass_mₑ": 1.2, "effective_density_of_valence_states_at_300_K_per_cm3": 3.4e+19, "valence_top_at": "near k = (0.09, 0, −0.01)", "distance_to_the_next_valence_band_eV": 0.08}, "ground_state": {"method": "r²SCAN+rVV10", "program": "dft", "energy_above_hull_meV_per_atom": 21, "magnetic_order": "none"}, "notes_on_the_results": {"notes": ["The remaining notes are on the crystal's structure and ground state.", "Another structure of this formula, one built by analogy with a form of BiS₂, in space group C2/m, whose strongest bonds, judged by their lengths, form layers, lies 14 meV per atom below the crystal."]}, "run_times": {"this_property": ["r²SCAN+rVV10 single point with band energies, 7 runs (24 atoms, 20 k-points): from 9 s (bands at 2 k-points) to 1.8 min (bands at 320 k-points) on 16 vCPUs (AMD EPYC), summing to 8.3 min.", "BoltzTraP2, band interpolation and Boltzmann transport (24 atoms, 7 bands, 718 irreducible k-points): 13 s on 4 vCPUs (Intel Xeon).", "Together these used 2.2 vCPU-hours."]}}